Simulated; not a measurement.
{"material": "F-43m CdTe(110) on Amm2 KNbO₃(010)", "family": "junctions of semiconductors and insulators", "design": {"substrate": "KNbO3", "film": "CdTe", "fit": 1}, "method": "One abrupt interface between two stoichiometric slabs in vacuum, at 0 K, with the film strained to the substrate. Indices are on the axes of each space group's standard setting. Each crystal was relaxed beforehand in r²SCAN+rVV10 in VASP. The learned potential PET-MAD ranked its faces and endings, and with D3 chose the arrangement, and but for magnetic metals and some other magnets set the film's thinning and inner displacements and each slab's far face, which DFT holds as they are. r²SCAN+rVV10 in our DFT code (PAW, 480 eV, dipole correction) relaxed up to 6 Å on each side of the interface, and the same atoms of each slab alone, for up to three pairs of endings. The values are those of the pair with the highest work of separation less the cost of its two cuts, which is the potential's less what the bare slabs gain in DFT. Band edges are those of the unstrained bulk crystals in HSE06, plus any spin–orbit shift from r²SCAN in VASP, lined up by the atoms' potentials in each slab's middle, and followed to the interface along any field there.", "check_against_measurements": {"summary": "The valence offsets were compared with published measurements on 103 pairs, whatever face was measured, and the conduction offsets on 40, many of them derived from measured gaps. They were 0.91 and 0.93 eV off (root mean square). Half of the valence offsets were within 0.38 eV, but 19 missed by over 1 eV, and the worst by 3.9 eV. Sorted afterwards, those with a face that is said to be made neutral by a partly filled plane, or with a warning of a field, did no better than predicting no change, and those with a gap of over 6 eV were about 1.2 eV off. The work and the dipole are unchecked. About a fifth of the library was added after this comparison: most of its magnets, ordered alloys and semimetals, every crystal of over 24 atoms, and those with Pr, Nd or a noble gas.", "properties": {"valence offset": {"bar": "missed, with a mean error in a change of 0.92 eV, against a bar of 0.35 and 1.76 for predicting no change", "least_change_taken_as_resolved": "0.95 eV"}, "conduction offset": {"bar": "missed, with a mean error in a change of 0.70 eV, against a bar of 0.35 and 1.42 for predicting no change", "least_change_taken_as_resolved": "0.95 eV"}}}, "known_limit": "Our DFT code often warns that a k-mesh, which is shifted off Γ, lacks the crystal's symmetry. For 107 bulk crystals with that warning, the HSE06 gaps were within 0.1 eV of VASP's. Its effect on the slabs is untested.", "warnings": ["Nothing tests how far the two crystals would react in time, or whether this interface could be grown. Other faces, endings or oxygen contents can give very different values."], "caution": "Some of these results are doubtful; see the notes after them.", "substrate": {"formula": "KNbO3", "space_group": "Amm2", "lattice_lengths_A": [3.965, 5.683, 5.701], "face": "(010)", "cells_in_the_ending": 1, "outer_planes_before_relaxing": "O, KNbO at 1.4 Å, O₂ at 2.8 Å (the cut goes through a plane of O₂, and leaves it partly filled, with O)", "on_the_relaxed_bare_face": "each element's outermost atom lies at a depth of 0.0 Å for O, 0.9 Å for K and 1.4 Å for Nb", "hse06_gap_eV": 3.29, "r2scan_rvv10_gap_without_spin_orbit_coupling_eV": 2.38, "spin_orbit_coupling_included": true, "bare_ionisation_energy_eV": 7.58, "bare_electron_affinity_eV": 4.29}, "film": {"formula": "CdTe", "space_group": "F-43m", "lattice_lengths_A": [6.527, 6.527, 6.527], "face": "(110)", "cells_in_the_ending": 1, "outer_planes_before_relaxing": "CdTe, CdTe at 2.3 Å", "on_the_relaxed_bare_face": "each element's outermost atom lies at a depth of 0.0 Å for Te and 0.8 Å for Cd", "note": "The lattice lengths are the unstrained crystal's, and the bare levels the strained film's.", "hse06_gap_eV": 1.29, "r2scan_rvv10_gap_without_spin_orbit_coupling_eV": 1.17, "spin_orbit_coupling_included": true, "bare_ionisation_energy_eV": 5.44, "bare_electron_affinity_eV": 4.15}, "fit": "3 cells of CdTe(110) on 4 of KNbO₃(010), with [1-1-2] along [100], in 90.4 Å² and 200 atoms; the film is strained by +0.9% and −0.8% in the plane and +0.2% along its normal", "values": {"valence_offset_eV": 2.5, "conduction_offset_eV": 0.5, "work_of_separation_J_per_m2": 0.41, "shortest_distance_across_A": 2.2, "interface_dipole_eV": 0.37, "alignment": "staggered (type II), with the lower conduction edge in KNbO₃ and the higher valence edge in CdTe"}, "standard_errors": {}, "definitions": {"valence_offset_eV": "The film's valence edge less the substrate's.", "conduction_offset_eV": "The film's conduction edge less the substrate's.", "work_of_separation_J_per_m2": "The energy to part the interface into two relaxed slabs, with the film still strained.", "shortest_distance_across_A": "The shortest distance between an atom of the substrate and one of the film.", "interface_dipole_eV": "How far joining raises the film's levels against the substrate's, from where a common vacuum level puts them."}, "search": ["the learned potential PET-MAD, with D3's dispersion, relaxed 32 placings, and has a work of separation of 0.41 J/m² for this one", "KNbO₃ ends, before relaxing and in one cell of its face, in O, KNbO at 1.4 Å, O₂ at 2.8 Å (the cut goes through a plane of O₂, and leaves it partly filled, with O)", "CdTe ends, before relaxing and in one cell of its face, in CdTe, CdTe at 2.3 Å"], "other_endings": [], "bonding": "shortest distance across 2.20 Å (Cd–O, the film's atom first); contacts within 1.17 times their covalent radii and 0.7 Å of both atoms' shortest: Cd–O 2.2 per nm² at 2.20–2.27 Å, Te–K 5.5 per nm² at 3.46–3.96 Å, Cd–K 1.1 per nm² at 3.98 Å", "structure": {"cell_A": [[7.931, 0.0, 0.0], [0.0, 11.403, 0.0], [0.0, 0.0, 56.0]], "symbols": "O K Nb O O O K Nb O O O K Nb O O O K Nb O O O K Nb O O O K Nb O O O K Nb O O O K Nb O O O K Nb O O O K Nb O O O K Nb O O O K Nb O O O K Nb O O O K Nb O O O K Nb O O O K Nb O O O K Nb O O O K Nb O O O K Nb O O O K Nb O O O K Nb O O O K Nb O O O K Nb O O O K Nb O O O K Nb O O O K Nb O O O K Nb O O O K Nb O O Cd Te Cd Te Cd Te Cd Te Cd Te Cd Te Cd Te Cd Te Cd Te Cd Te Cd Te Cd Te Cd Te Cd Te Cd Te Cd Te Cd Te Cd Te Cd Te Cd Te Cd Te Cd Te Cd Te Cd Te Cd Te Cd Te Cd Te Cd Te Cd Te Cd Te", "substrate_atoms": 140, "positions_from_the_learned_potential_A": [[1.98, 1.57, 6.65], [0.0, 5.73, 7.61], [1.98, 2.7, 8.0], [7.93, 3.1, 7.9], [1.98, 1.57, 9.43], [1.98, 4.51, 9.23], [0.0, 2.86, 10.8], [2.0, 5.6, 10.75], [7.93, 0.09, 10.77], [1.98, 4.35, 12.16], [1.98, 1.5, 12.19], [0.0, 5.68, 13.6], [1.98, 2.76, 13.6], [0.0, 2.94, 13.6], [1.98, 1.5, 15.0], [1.98, 4.35, 15.03], [0.0, 2.83, 16.44], [1.98, 5.61, 16.44], [0.0, 0.09, 16.44], [1.98, 4.35, 17.85], [1.98, 1.5, 17.87], [0.0, 5.68, 19.28], [1.98, 2.76, 19.28], [0.0, 2.94, 19.28], [1.98, 1.54, 20.72], [1.98, 4.35, 20.73], [0.01, 2.84, 22.12], [2.06, 5.68, 22.02], [7.92, 0.12, 22.11], [1.98, 4.46, 23.6], [1.96, 1.46, 23.73], [0.02, 5.68, 26.07], [1.94, 3.07, 24.85], [7.9, 2.97, 24.96], [2.01, 3.87, 26.5], [1.98, 7.27, 6.65], [0.0, 0.03, 7.61], [1.98, 8.4, 8.0], [7.93, 8.81, 7.9], [1.98, 7.27, 9.43], [1.98, 10.22, 9.23], [0.0, 8.56, 10.8], [2.0, 11.3, 10.75], [7.93, 5.79, 10.77], [1.98, 10.06, 12.16], [1.98, 7.21, 12.19], [0.0, 11.39, 13.6], [1.98, 8.46, 13.6], [0.0, 8.64, 13.6], [1.98, 7.21, 15.0], [1.98, 10.06, 15.03], [0.0, 8.53, 16.44], [1.98, 11.31, 16.44], [0.0, 5.79, 16.44], [1.98, 10.06, 17.85], [1.98, 7.21, 17.87], [0.0, 11.39, 19.28], [1.98, 8.46, 19.28], [0.0, 8.64, 19.28], [1.98, 7.16, 20.67], [1.98, 10.04, 20.79], [0.01, 8.56, 22.09], [2.03, 11.34, 22.21], [0.01, 5.78, 22.09], [1.9, 10.15, 23.64], [2.0, 7.24, 23.4], [0.1, 11.4, 25.23], [2.01, 8.34, 24.85], [7.91, 8.67, 24.97], [2.13, 7.2, 26.19], [5.95, 1.57, 6.65], [3.97, 5.73, 7.61], [5.95, 2.7, 8.0], [3.97, 3.1, 7.9], [5.95, 1.57, 9.43], [5.95, 4.51, 9.23], [3.97, 2.86, 10.8], [5.96, 5.6, 10.75], [3.96, 0.09, 10.77], [5.95, 4.35, 12.16], [5.95, 1.5, 12.19], [3.97, 5.68, 13.6], [5.95, 2.76, 13.6], [3.97, 2.94, 13.6], [5.95, 1.5, 15.0], [5.95, 4.35, 15.03], [3.97, 2.83, 16.44], [5.95, 5.61, 16.44], [3.97, 0.09, 16.44], [5.95, 4.35, 17.85], [5.95, 1.5, 17.87], [3.97, 5.68, 19.28], [5.95, 2.76, 19.28], [3.97, 2.94, 19.28], [5.93, 1.48, 20.67], [5.95, 4.32, 20.77], [3.98, 2.84, 22.12], [6.05, 5.56, 22.18], [3.95, 0.08, 22.17], [5.95, 4.45, 23.64], [5.95, 1.54, 23.44], [4.01, 5.65, 25.28], [5.93, 2.59, 24.96], [3.99, 2.92, 24.94], [5.98, 1.33, 26.2], [5.95, 7.27, 6.65], [3.97, 0.03, 7.61], [5.95, 8.4, 8.0], [3.97, 8.81, 7.9], [5.95, 7.27, 9.43], [5.95, 10.22, 9.23], [3.97, 8.56, 10.8], [5.96, 11.3, 10.75], [3.96, 5.79, 10.77], [5.95, 10.06, 12.16], [5.95, 7.21, 12.19], [3.97, 11.39, 13.6], [5.95, 8.46, 13.6], [3.97, 8.64, 13.6], [5.95, 7.21, 15.0], [5.95, 10.06, 15.03], [3.97, 8.53, 16.44], [5.95, 11.31, 16.44], [3.97, 5.79, 16.44], [5.95, 10.06, 17.85], [5.95, 7.21, 17.87], [3.97, 11.39, 19.28], [5.95, 8.46, 19.28], [3.97, 8.64, 19.28], [5.94, 7.21, 20.67], [5.94, 10.04, 20.78], [3.98, 8.58, 22.06], [6.02, 11.33, 22.14], [3.95, 5.76, 22.1], [5.99, 10.19, 23.68], [5.89, 7.22, 23.47], [3.93, 0.04, 25.08], [5.95, 8.44, 24.81], [3.93, 8.83, 24.85], [5.75, 7.48, 26.33], [7.02, 3.37, 48.55], [6.76, 0.73, 49.35], [2.62, 3.7, 46.93], [5.28, 4.65, 46.81], [6.63, 3.65, 44.54], [6.64, 0.82, 44.54], [0.02, 11.25, 42.23], [5.32, 4.62, 42.23], [6.63, 3.65, 39.92], [6.64, 0.82, 39.92], [2.67, 3.65, 37.61], [5.32, 4.62, 37.6], [6.63, 3.65, 35.29], [6.64, 0.82, 35.29], [2.67, 3.65, 32.98], [5.32, 4.62, 32.98], [6.68, 3.79, 30.63], [6.43, 0.97, 30.9], [2.87, 3.48, 28.49], [5.49, 4.43, 28.2], [1.73, 7.17, 48.55], [1.48, 4.53, 49.35], [5.26, 7.5, 46.93], [7.92, 8.45, 46.81], [1.34, 7.45, 44.54], [1.35, 4.62, 44.54], [2.67, 3.65, 42.23], [0.03, 8.42, 42.23], [1.34, 7.45, 39.92], [1.35, 4.62, 39.92], [5.31, 7.45, 37.61], [0.03, 8.42, 37.6], [1.34, 7.45, 35.29], [1.35, 4.62, 35.29], [5.31, 7.45, 32.98], [0.03, 8.42, 32.98], [1.4, 7.47, 30.68], [1.43, 4.62, 30.63], [5.63, 7.22, 28.58], [0.16, 8.54, 28.47], [4.37, 10.97, 48.55], [4.12, 8.33, 49.35], [7.9, 11.3, 46.93], [2.63, 0.85, 46.81], [3.99, 11.25, 44.54], [4.0, 8.42, 44.54], [5.31, 7.45, 42.23], [2.68, 0.82, 42.23], [3.99, 11.25, 39.92], [4.0, 8.42, 39.92], [0.02, 11.25, 37.61], [2.68, 0.82, 37.6], [3.99, 11.25, 35.29], [4.0, 8.42, 35.29], [0.02, 11.25, 32.98], [2.68, 0.82, 32.98], [3.87, 11.19, 30.58], [4.07, 8.37, 30.63], [0.23, 11.16, 29.19], [2.63, 0.69, 28.24]], "relaxed_positions_A": [[1.98, 1.57, 6.65], [0.0, 5.73, 7.61], [1.98, 2.7, 8.0], [7.93, 3.1, 7.9], [1.98, 1.57, 9.43], [1.98, 4.51, 9.23], [0.0, 2.86, 10.8], [2.0, 5.6, 10.75], [7.93, 0.09, 10.77], [1.98, 4.35, 12.16], [1.98, 1.5, 12.19], [0.0, 5.68, 13.6], [1.98, 2.76, 13.6], [0.0, 2.94, 13.6], [1.98, 1.5, 15.0], [1.98, 4.35, 15.03], [0.0, 2.83, 16.44], [1.98, 5.61, 16.44], [0.0, 0.09, 16.44], [1.98, 4.35, 17.85], [1.98, 1.5, 17.87], [0.0, 5.68, 19.28], [1.98, 2.76, 19.28], [0.0, 2.94, 19.28], [1.99, 1.53, 20.71], [1.98, 4.34, 20.71], [0.01, 2.82, 22.12], [2.05, 5.67, 22.02], [7.93, 0.09, 22.09], [1.98, 4.43, 23.58], [1.97, 1.44, 23.69], [0.03, 5.67, 26.06], [1.95, 3.05, 24.84], [7.91, 2.92, 24.97], [2.02, 3.88, 26.47], [1.98, 7.27, 6.65], [0.0, 0.03, 7.61], [1.98, 8.4, 8.0], [7.93, 8.81, 7.9], [1.98, 7.27, 9.43], [1.98, 10.22, 9.23], [0.0, 8.56, 10.8], [2.0, 11.3, 10.75], [7.93, 5.79, 10.77], [1.98, 10.06, 12.16], [1.98, 7.21, 12.19], [0.0, 11.39, 13.6], [1.98, 8.46, 13.6], [0.0, 8.64, 13.6], [1.98, 7.21, 15.0], [1.98, 10.06, 15.03], [0.0, 8.53, 16.44], [1.98, 11.31, 16.44], [0.0, 5.79, 16.44], [1.98, 10.06, 17.85], [1.98, 7.21, 17.87], [0.0, 11.39, 19.28], [1.98, 8.46, 19.28], [0.0, 8.64, 19.28], [1.98, 7.15, 20.66], [1.98, 10.02, 20.76], [0.0, 8.56, 22.08], [1.98, 11.33, 22.2], [0.01, 5.76, 22.08], [1.92, 10.13, 23.61], [2.0, 7.21, 23.4], [0.09, 11.39, 25.18], [2.02, 8.33, 24.86], [7.92, 8.67, 24.96], [2.14, 7.18, 26.18], [5.95, 1.57, 6.65], [3.97, 5.73, 7.61], [5.95, 2.7, 8.0], [3.97, 3.1, 7.9], [5.95, 1.57, 9.43], [5.95, 4.51, 9.23], [3.97, 2.86, 10.8], [5.96, 5.6, 10.75], [3.96, 0.09, 10.77], [5.95, 4.35, 12.16], [5.95, 1.5, 12.19], [3.97, 5.68, 13.6], [5.95, 2.76, 13.6], [3.97, 2.94, 13.6], [5.95, 1.5, 15.0], [5.95, 4.35, 15.03], [3.97, 2.83, 16.44], [5.95, 5.61, 16.44], [3.97, 0.09, 16.44], [5.95, 4.35, 17.85], [5.95, 1.5, 17.87], [3.97, 5.68, 19.28], [5.95, 2.76, 19.28], [3.97, 2.94, 19.28], [5.94, 1.47, 20.66], [5.95, 4.3, 20.75], [3.98, 2.82, 22.12], [6.03, 5.55, 22.17], [3.97, 0.07, 22.14], [5.96, 4.44, 23.63], [5.96, 1.53, 23.43], [4.02, 5.64, 25.26], [5.93, 2.57, 24.97], [3.99, 2.88, 24.93], [5.98, 1.29, 26.19], [5.95, 7.27, 6.65], [3.97, 0.03, 7.61], [5.95, 8.4, 8.0], [3.97, 8.81, 7.9], [5.95, 7.27, 9.43], [5.95, 10.22, 9.23], [3.97, 8.56, 10.8], [5.96, 11.3, 10.75], [3.96, 5.79, 10.77], [5.95, 10.06, 12.16], [5.95, 7.21, 12.19], [3.97, 11.39, 13.6], [5.95, 8.46, 13.6], [3.97, 8.64, 13.6], [5.95, 7.21, 15.0], [5.95, 10.06, 15.03], [3.97, 8.53, 16.44], [5.95, 11.31, 16.44], [3.97, 5.79, 16.44], [5.95, 10.06, 17.85], [5.95, 7.21, 17.87], [3.97, 11.39, 19.28], [5.95, 8.46, 19.28], [3.97, 8.64, 19.28], [5.94, 7.19, 20.66], [5.95, 10.02, 20.75], [3.97, 8.57, 22.07], [5.96, 11.33, 22.13], [3.95, 5.74, 22.1], [5.98, 10.18, 23.66], [5.9, 7.21, 23.46], [3.93, 0.03, 25.04], [5.95, 8.43, 24.81], [3.94, 8.83, 24.85], [5.74, 7.45, 26.31], [7.0, 3.36, 48.52], [6.75, 0.72, 49.32], [2.6, 3.68, 46.9], [5.27, 4.64, 46.77], [6.62, 3.64, 44.51], [6.63, 0.81, 44.51], [0.01, 11.24, 42.2], [5.31, 4.61, 42.2], [6.62, 3.64, 39.89], [6.63, 0.81, 39.89], [2.65, 3.64, 37.58], [5.31, 4.61, 37.57], [6.62, 3.64, 35.26], [6.63, 0.81, 35.26], [2.65, 3.64, 32.95], [5.31, 4.61, 32.95], [6.66, 3.75, 30.61], [6.41, 0.94, 30.85], [2.85, 3.47, 28.47], [5.5, 4.38, 28.14], [1.72, 7.16, 48.52], [1.46, 4.52, 49.32], [5.25, 7.48, 46.9], [7.91, 8.44, 46.77], [1.33, 7.44, 44.51], [1.34, 4.61, 44.51], [2.65, 3.64, 42.2], [0.02, 8.41, 42.2], [1.33, 7.44, 39.89], [1.34, 4.61, 39.89], [5.3, 7.44, 37.58], [0.02, 8.41, 37.57], [1.33, 7.44, 35.26], [1.34, 4.61, 35.26], [5.3, 7.44, 32.95], [0.02, 8.41, 32.95], [1.37, 7.46, 30.66], [1.41, 4.61, 30.6], [5.6, 7.2, 28.56], [0.14, 8.51, 28.42], [4.36, 10.96, 48.52], [4.11, 8.32, 49.32], [7.89, 11.28, 46.9], [2.62, 0.84, 46.77], [3.98, 11.24, 44.51], [3.99, 8.41, 44.51], [5.3, 7.44, 42.2], [2.66, 0.81, 42.2], [3.98, 11.24, 39.89], [3.99, 8.41, 39.89], [0.01, 11.24, 37.58], [2.66, 0.81, 37.57], [3.98, 11.24, 35.26], [3.99, 8.41, 35.26], [0.01, 11.24, 32.95], [2.66, 0.81, 32.95], [3.84, 11.18, 30.55], [4.04, 8.36, 30.59], [0.19, 11.14, 29.14], [2.6, 0.67, 28.16]], "largest_force_eV_per_A": 0.04}, "notes_on_the_results": {"warnings": ["KNbO₃'s bare levels, and so the dipole, are those of its partly filled plane, and may be far from a real surface's. So may the line-up, where the crystals hardly bond.", "The joined cell has rearranged, moving an atom of O in KNbO₃ by 2.4 Å, and another search could end elsewhere."]}, "run_times": ["structure search with the learned potential PET-MAD and D3 (200 atoms): 439 s on 16 vCPUs (AMD EPYC).", "r²SCAN+rVV10 potentials and edges of a bulk crystal in our DFT code, 2 runs (2 to 5 atoms): 4 to 8 s each on 16 vCPUs (AMD EPYC, Intel Xeon).", "HSE06 band edges of a bulk crystal in our DFT code, 2 runs (2 to 5 atoms): 6 to 9 s each on 16 vCPUs (AMD EPYC).", "r²SCAN+rVV10 relaxation of a slab in our DFT code, 3 runs (60 to 200 atoms): 52 to 1,497 s each on 16 vCPUs (Intel Xeon).", "r²SCAN+rVV10 single point of a slab in our DFT code, 3 runs (60 to 200 atoms): 113 to 1,730 s each on 16 vCPUs (Intel Xeon)."]}